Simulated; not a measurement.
{"film": "amorphous InGaZnO₄ of low density (5.24 g/cm³)", "defect": "one F in place of an O", "series": "F atoms in place of O in amorphous InGaZnO₄ of low density (5.24 g/cm³), from site to site", "method": "Plane-wave PAW DFT in our DFT code, at the one k-point (¼, ¼, ¼) and at the film's own fixed lattice. r²SCAN found the structures, with the middle of a smooth cutoff at 330 eV in the searches and then at 540 eV. HSE06, DD-PBE0 and HISS are single points at those structures, at 510 eV. DD-PBE0 has 1/ε∞ = 0.307 of exact exchange, by the film's calculated ε∞, and HISS is a double range-separated hybrid. An even number of electrons was relaxed without spin, and then tested for a lower magnetic state in r²SCAN, but not in the hybrids. \"HSE06, relaxed\" is no single point, but has each structure converged again in HSE06. At each charge DFT relaxed starting structures about the site. Where a first round of those gave a form of the wanted sort, with an even number of electrons, a learned potential proposed more. The lowest form of that sort was taken, which needn't be the lowest in the cell. Where hops were searched, it then settled, step by step, into any lower minimum that it reaches with its charge kept, either over less than 0.2 eV or, if that minimum is no hop away, by a way no higher than its lowest hop. The film wasn't annealed about it. At +1 it's the ion F⁻ at the chosen O's site, or within 2.5 Å of it. At −1, r²SCAN searched for a form that traps two further electrons on metals, of which one lies within 4.2 Å of that site or of the ion. Where there is none, or the level (+1/−1) lies over the conduction edge, it's a shallow donor as far as this search shows, and any such trap is at most metastable. Its starts had the ion at or beside its site, so that form and level are for an ion that has had no time to diffuse away. Parting into a neutral vacancy and a distant ion is often lower, and is estimated apart, where both were calculated. That adds the vacancy's formation energy to that of the added ion that is its cell's lowest in r²SCAN, with no interaction or barrier. Charge 0 wasn't searched, since all three traps of one electron that we tested gave it to the band in a larger cell. A hop moves the defect by over 1.5 Å, or changes which anions are bonded to each other. It keeps its charge all the way, and in r²SCAN has a barrier back of at least 0.15 eV. Ways on which the charge leaves for a band weren't aimed at, and don't count. A move of under 2.5 Å counts only if the ion both loses a metal and gains one. Changing places with an O was hardly searched. A hop may only cross the void that it's in, and leaving that can take several times as much, so the lowest doesn't show how mobile it is. Its hops were aimed at places between the film's atoms. Most leave its own site vacant, though an O may move in. Those by way of a second vacancy, which may be far lower, weren't searched. A hop's barrier is r²SCAN's highest saddle over the start, with no zero-point energy or correction for images. Where it has several, those within 0.1 eV of that one were tested too, and some lower ones, as where its prefactor is large. Its rate adds the waiting time over any of them that lengthens the wait by a quarter or more in some method. An untested one may still be the slowest. A rate is along that one way, and counts no time in any minimum but the start. A hop's end may fall further. A single hop may be undone, so these aren't the activation energies of diffusion. Climbing-image nudged elastic bands (NEBs) ran towards the likeliest neighbouring minima. A saddle was sought at each hump, and any that converged was relaxed down both sides, until saddles, or NEBs with no hump, joined the two ends, or a few rounds had run. The lowest hops found are given, with each sort of end in turn. Rates are from harmonic transition-state theory with quantum modes and no thermal expansion, times Skodje and Truhlar's tunnelling factor for a parabolic barrier. A prefactor is one saddle's rate divided by exp(−barrier/kT), so it includes the zero-point energy, which the barrier leaves out. Every method's rate has r²SCAN's prefactor, in which any other mode within 15 cm⁻¹ of zero counts as 15. The modes are the whole cell's, at the lower cutoff. Structures and charges are r²SCAN's. A way that was still unjoined after a few rounds of NEBs was dropped, unless those put it under every joined hop, in which case more were run. In, Ga and Zn count as bonded to O, F or N within 2.65, 2.35 and 2.5 Å, and to Cl within 0.35 more. Two anions are bonded within 2.1 Å, or 2.3 with Cl. A metal's count of O leaves out an added O₂. Its bond to O is broken or made if it passes that length by 0.15 Å on both sides.", "film's_making": "The film is modelled by 8 cubic, periodic and stoichiometric cells of 168 atoms, with no surface and no hydrogen of their own. A learned potential cooled each from a melt, at 10 K/ps from 1,900 to 700 K, in a swollen box that it then released, which left it less dense, with wider voids. r²SCAN relaxed the cells to zero pressure, though a cube keeps a shear stress of about 1 GPa, and aged them: it put a vacancy (neutral, and +2) or a proton at each O, or a hydride beside each metal atom, relaxed, undid that and relaxed again, and kept any form that was over 0.04 eV lower with no O–O or metal–metal bond. A wider search can still find lower ones. A sputtered or ALD film isn't made so, and its structure may differ.", "known_errors": "At 14 sites of seven such defects in two compositions, r²SCAN's search was repeated with about twice the starts and paths. Two, of F and Cl in an O's place, found lower starts and hadn't ended. Of the others' 14 lowest barriers, eight stayed within 0.05 eV, and six fell, by 3 to 23%, so a lower hop is often missed. Converged again in cells four times as large, in r²SCAN at the lower cutoff, 13 barriers moved by 0.06 eV (root mean square; 4% of their mean), and one of them by about 20%. Another, which moves 26 atoms, didn't converge there. At the same structures, 94 r²SCAN barriers, none of them O₂'s, differed in VASP by 0.05 eV (root mean square; 4% of their mean), and the oxide ion's by 9%. Against the RPA at the same structures, 131 barriers of F, Cl, N₂ and the oxide ion differed by 8% in r²SCAN, 4% in HSE06, 5% in DD-PBE0 and 14% in HISS (root mean squares, over their mean of 1.3 eV). These defects' prefactors weren't tested, and nor was the harmonic approximation.", "lab_check": "We know of no measured barrier or rate that is surely this defect's, so these values are unchecked.", "cell": {"atoms": "In24 Ga24 Zn24 O96", "side_Å": 13.47, "film's_density_g/cm³": 5.24}, "site": "cell 3, site 156 (Ga2Zn), an O that was chosen at random, apart from its cell's others, though its defect then led to a lower form of the cell", "charges": [{"charge": "+1", "start": {"it_is": "a fluoride ion", "its_anions": [{"atom": "F", "its_metals_(and_how_many_O_each_has)": "Ga at 1.86 Å (3 O), Zn at 1.97 Å (3 O)", "Bader_charge_e": -0.78}]}, "search": "18 relaxations at neighbouring places, 10 NEBs and 13 saddles, some of which may be the same, with some steps of its lowest way taken from another search in this cell, whose relaxations and NEBs aren't in these counts", "hops": [{"hop": "F moves to another place", "its_move_Å": 2.39, "its_metals": {"kept": "Zn", "lost": "Ga", "gained": "In"}, "from_its_site_at_the_start_and_the_end_Å": [0.1, 2.2], "an_O_ends_within_1_Å_of_where_it_was": false, "saddles_on_the_way": 4, "film's_change": {"furthest_move": "F by 2.39 Å", "move_over_0.5_Å": "1 F, 10 O, 1 In, 2 Zn and 2 Ga", "bonds_broken": "4 In–O and 2 Zn–O", "bonds_made": "3 In–O, 1 Ga–O and 4 Zn–O"}, "saddle": {"its_unstable_mode_moves_most": "O", "its_anions": [{"atom": "F", "its_metals_(and_how_many_O_each_has)": "Zn at 1.92 Å (3 O), Ga at 2.02 Å (4 O)", "Bader_charge_e": -0.79}], "moving_O's_metals": "Ga at 1.77 Å (4 O), In at 1.97 Å (5 O)", "atoms_within_3.5_Å_of_the_moving_O_xyz": "O 0.00 0.00 0.00; Ga 0.04 0.08 -1.77; In 0.16 0.73 1.82; F 2.05 0.11 -1.72; O -0.22 -1.70 -2.34; O -1.92 0.48 -2.53; O -1.68 1.94 1.98; O -1.11 -0.51 3.17; Zn 3.24 -1.00 -0.69; O 0.93 2.75 1.92", "imaginary_wavenumber_cm⁻¹": 47}, "end": {"it_is": "a fluoride ion", "its_anions": [{"atom": "F", "its_metals_(and_how_many_O_each_has)": "Zn at 1.98 Å (4 O), In at 2.25 Å (4 O)", "Bader_charge_e": -0.79}]}, "end_over_the_start_eV": {"r²SCAN": 0.51, "HSE06": 0.47, "DD-PBE0": 0.49, "HISS": 0.53, "HSE06, relaxed": 0.47}, "barrier_eV": {"r²SCAN": 1.05, "HSE06": 1.07, "DD-PBE0": 1.11, "HISS": 1.19, "HSE06, relaxed": 1.04}, "barrier's_range_across_methods": {"eV": 0.15, "percent_of_their_mean": 14}, "zero-point_change_eV": -0.03, "rates": {"100 °C": {"prefactor_THz": 17.0, "log10_of_the_rate_per_second": {"r²SCAN": -0.9, "HSE06": -1.2, "DD-PBE0": -1.7, "HISS": -2.8, "HSE06, relaxed": -0.8}, "range_in_decades": 2.0}, "250 °C": {"prefactor_THz": 16.0, "log10_of_the_rate_per_second": {"r²SCAN": 3.1, "HSE06": 2.9, "DD-PBE0": 2.5, "HISS": 1.7, "HSE06, relaxed": 3.2}, "range_in_decades": 1.4}, "400 °C": {"prefactor_THz": 15.0, "log10_of_the_rate_per_second": {"r²SCAN": 5.3, "HSE06": 5.1, "DD-PBE0": 4.9, "HISS": 4.3, "HSE06, relaxed": 5.4}, "range_in_decades": 1.1}}, "notes": ["Much of the cell rearranges on the way, so its barrier and prefactor may depend strongly on the cell's size."]}], "barriers_of_the_other_hops_that_were_found,_in_r²SCAN_at_the_lower_cutoff_eV": [1.28, 1.6]}], "note_on_the_runs": "A run of rough relaxations has up to four, with the time of all and the steps of the longest.", "run_times": ["rough r²SCAN relaxations of a search, in our DFT code, 20 runs (168 atoms): 260 to 1,687 s each on 4 vCPUs (AMD EPYC, Intel Xeon).", "rough r²SCAN bands, with their saddles and descents, in our DFT code, 45 runs (168 atoms): 242 to 12,464 s each on 4 vCPUs (AMD EPYC, Intel Xeon).", "r²SCAN saddle search and single point, in our DFT code (168 atoms): 480 s on 8 vCPUs (Intel Xeon).", "single points in HSE06, DD-PBE0, HISS, with the search for lower states, in our DFT code, 2 runs (168 atoms): 41 s each on one H100.", "HSE06 saddle search and single point, in our DFT code (168 atoms): 61 s on one H100.", "r²SCAN relaxation and single point, in our DFT code (168 atoms): 380 s on 8 vCPUs (Intel Xeon).", "HSE06 relaxation and single point, in our DFT code (168 atoms): 23 s on one H100.", "the whole cell's rough r²SCAN force constants, by finite differences, in our DFT code, 2 runs (168 atoms): 227 to 247 s each on one H100."]}